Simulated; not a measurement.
{"material": "Fddd SrN₆(011) on Pnma Sb₂Se₃(100)", "family": "junctions of semiconductors and insulators", "design": {"substrate": "Sb2Se3", "film": "SrN6", "fit": 1}, "method": "One abrupt interface between two stoichiometric slabs in vacuum, at 0 K, with the film strained to the substrate. Indices are on the axes of each space group's standard setting. Each crystal was relaxed beforehand in r²SCAN+rVV10 in VASP. The learned potential PET-MAD ranked its faces and endings, and with D3 chose the arrangement, and but for magnetic metals and some other magnets set the film's thinning and inner displacements and each slab's far face, which DFT holds as they are. r²SCAN+rVV10 in our DFT code (PAW, 480 eV, dipole correction) relaxed up to 6 Å on each side of the interface, and the same atoms of each slab alone, for up to three pairs of endings. The values are those of the pair with the highest work of separation less the cost of its two cuts, which is the potential's less what the bare slabs gain in DFT. Band edges are those of the unstrained bulk crystals in HSE06, plus any spin–orbit shift from r²SCAN in VASP, lined up by the atoms' potentials in each slab's middle, and followed to the interface along any field there.", "check_against_measurements": {"summary": "The valence offsets were compared with published measurements on 103 pairs, whatever face was measured, and the conduction offsets on 40, many of them derived from measured gaps. They were 0.91 and 0.93 eV off (root mean square). Half of the valence offsets were within 0.38 eV, but 19 missed by over 1 eV, and the worst by 3.9 eV. Sorted afterwards, those with a face that is said to be made neutral by a partly filled plane, or with a warning of a field, did no better than predicting no change, and those with a gap of over 6 eV were about 1.2 eV off. The work and the dipole are unchecked. About a fifth of the library was added after this comparison: most of its magnets, ordered alloys and semimetals, every crystal of over 24 atoms, and those with Pr, Nd or a noble gas.", "properties": {"valence offset": {"bar": "missed, with a mean error in a change of 0.92 eV, against a bar of 0.35 and 1.76 for predicting no change", "least_change_taken_as_resolved": "0.95 eV"}, "conduction offset": {"bar": "missed, with a mean error in a change of 0.70 eV, against a bar of 0.35 and 1.42 for predicting no change", "least_change_taken_as_resolved": "0.95 eV"}}}, "known_limit": "Our DFT code often warns that a k-mesh, which is shifted off Γ, lacks the crystal's symmetry. For 107 bulk crystals with that warning, the HSE06 gaps were within 0.1 eV of VASP's. Its effect on the slabs is untested.", "warnings": ["Nothing tests how far the two crystals would react in time, or whether this interface could be grown. Other faces, endings or oxygen contents can give very different values."], "caution": "Some of these results are doubtful; see the notes after them.", "substrate": {"formula": "Sb2Se3", "space_group": "Pnma", "lattice_lengths_A": [11.993, 3.991, 11.636], "face": "(100)", "cells_in_the_ending": 1, "outer_planes_before_relaxing": "Se, SbSe at 0.9 Å, SbSe at 2.0 Å, SbSe at 3.0 Å", "on_the_relaxed_bare_face": "each element's outermost atom lies at a depth of 0.0 Å for Se and 0.9 Å for Sb", "hse06_gap_eV": 1.34, "r2scan_rvv10_gap_without_spin_orbit_coupling_eV": 1.12, "spin_orbit_coupling_included": true, "bare_ionisation_energy_eV": 5.47, "bare_electron_affinity_eV": 4.13}, "film": {"formula": "SrN6", "space_group": "Fddd", "lattice_lengths_A": [6.105, 11.567, 11.611], "face": "(011)", "cells_in_the_ending": 1, "outer_planes_before_relaxing": "N₂, N₂ at 0.5 Å, N₂ at 1.1 Å, Sr₂ at 1.6 Å", "on_the_relaxed_bare_face": "each element's outermost atom lies at a depth of 0.0 Å for N and 1.6 Å for Sr", "note": "The lattice lengths are the unstrained crystal's, and the bare levels the strained film's.", "hse06_gap_eV": 4.91, "r2scan_rvv10_gap_without_spin_orbit_coupling_eV": 4.04, "spin_orbit_coupling_included": true, "bare_ionisation_energy_eV": 7.46, "bare_electron_affinity_eV": 2.55}, "fit": "2 cells of SrN₆(011) on 2 of Sb₂Se₃(100), with [01-1] along [010], in 92.9 Å² and 220 atoms; the film is strained by −2.6% and −4.7% in the plane and +5.8% along its normal", "values": {"valence_offset_eV": -1.85, "conduction_offset_eV": 1.72, "work_of_separation_J_per_m2": 0.25, "shortest_distance_across_A": 3.24, "interface_dipole_eV": 0.13, "alignment": "straddling (type I), with the lower conduction edge in Sb₂Se₃ and the higher valence edge in Sb₂Se₃"}, "standard_errors": {}, "definitions": {"valence_offset_eV": "The film's valence edge less the substrate's.", "conduction_offset_eV": "The film's conduction edge less the substrate's.", "work_of_separation_J_per_m2": "The energy to part the interface into two relaxed slabs, with the film still strained.", "shortest_distance_across_A": "The shortest distance between an atom of the substrate and one of the film.", "interface_dipole_eV": "How far joining raises the film's levels against the substrate's, from where a common vacuum level puts them."}, "search": ["the learned potential PET-MAD, with D3's dispersion, relaxed 32 placings, and has a work of separation of 0.26 J/m² for this one", "Sb₂Se₃ ends, before relaxing and in one cell of its face, in Se, SbSe at 0.9 Å, SbSe at 2.0 Å, SbSe at 3.0 Å", "SrN₆ ends, before relaxing and in one cell of its face, in N₂, N₂ at 0.5 Å, N₂ at 1.1 Å, Sr₂ at 1.6 Å"], "other_endings": [], "bonding": "shortest distance across 3.24 Å (N–Se, the film's atom first); contacts within 1.17 times their covalent radii and 0.7 Å of both atoms' shortest: Sr–Se 2.2 per nm² at 3.48–3.51 Å", "structure": {"cell_A": [[7.983, 0.0, 0.0], [0.0, 11.636, 0.0], [0.0, 0.0, 60.48]], "symbols": "Se Sb Se Se Sb Sb Se Se Sb Se Se Sb Se Se Sb Sb Se Se Sb Se Se Sb Se Se Sb Sb Se Se Sb Se Se Sb Se Se Sb Sb Se Se Sb Se Se Sb Se Se Sb Sb Se Se Sb Se Se Sb Se Se Sb Sb Se Se Sb Se Se Sb Se Se Sb Sb Se Se Sb Se Se Sb Se Se Sb Sb Se Se Sb Se N N N N N N Sr Sr N N N N N N N N N N N N Sr Sr N N N N N N N N N N N N Sr Sr N N N N N N N N N N N N Sr Sr N N N N N N N N N N N N Sr Sr N N N N N N N N N N N N Sr Sr N N N N N N N N N N N N Sr Sr N N N N N N N N N N N N Sr Sr N N N N N N N N N N N N Sr Sr N N N N N N N N N N N N Sr Sr N N N N N N", "substrate_atoms": 80, "positions_from_the_learned_potential_A": [[0.99, 2.22, 7.51], [2.99, 0.53, 8.38], [2.99, 5.28, 8.32], [1.0, 10.08, 9.5], [0.99, 4.04, 9.57], [2.99, 7.88, 10.49], [2.99, 1.49, 10.76], [0.99, 6.42, 11.59], [0.99, 11.21, 11.83], [2.99, 9.39, 12.66], [1.0, 3.57, 13.61], [2.99, 5.38, 14.39], [2.99, 0.63, 14.6], [1.0, 7.3, 15.49], [1.0, 2.0, 15.77], [2.99, 9.64, 16.49], [2.99, 4.33, 16.77], [1.0, 11.0, 17.66], [1.0, 6.26, 17.87], [2.99, 8.07, 18.65], [1.0, 2.25, 19.61], [2.99, 0.44, 20.39], [2.99, 5.18, 20.6], [1.0, 10.15, 21.49], [1.0, 3.82, 21.77], [2.99, 7.81, 22.49], [2.99, 1.49, 22.77], [1.0, 6.45, 23.66], [1.0, 11.2, 23.87], [2.99, 9.39, 24.65], [1.0, 3.58, 25.58], [3.0, 5.41, 26.43], [3.0, 0.62, 26.63], [1.0, 7.28, 27.49], [1.0, 2.07, 27.75], [3.0, 9.88, 28.58], [2.99, 4.27, 28.77], [1.01, 11.08, 29.84], [0.99, 6.27, 29.86], [2.97, 8.05, 30.65], [4.99, 2.22, 7.51], [6.98, 0.53, 8.38], [6.98, 5.28, 8.32], [4.99, 10.08, 9.5], [4.98, 4.04, 9.57], [6.98, 7.88, 10.49], [6.98, 1.49, 10.76], [4.99, 6.42, 11.59], [4.98, 11.21, 11.83], [6.99, 9.39, 12.66], [4.99, 3.57, 13.61], [6.99, 5.38, 14.39], [6.99, 0.63, 14.6], [4.99, 7.3, 15.49], [4.99, 2.0, 15.77], [6.99, 9.64, 16.49], [6.99, 4.33, 16.77], [4.99, 11.0, 17.66], [4.99, 6.26, 17.87], [6.99, 8.07, 18.65], [4.99, 2.25, 19.61], [6.99, 0.44, 20.39], [6.99, 5.18, 20.6], [4.99, 10.15, 21.49], [4.99, 3.82, 21.77], [6.99, 7.81, 22.49], [6.99, 1.49, 22.77], [4.99, 6.45, 23.66], [4.99, 11.2, 23.87], [6.99, 9.39, 24.65], [4.99, 3.57, 25.59], [6.98, 5.41, 26.43], [6.99, 0.61, 26.63], [4.99, 7.28, 27.51], [4.99, 2.05, 27.75], [6.99, 9.86, 28.58], [6.99, 4.27, 28.76], [5.01, 11.08, 29.84], [4.97, 6.32, 29.92], [6.97, 8.04, 30.67], [2.36, 5.36, 52.97], [6.3, 4.91, 52.97], [1.82, 4.42, 52.56], [5.79, 0.06, 52.58], [1.29, 3.46, 52.12], [5.28, 1.05, 52.17], [2.82, 1.5, 51.33], [6.82, 2.98, 51.32], [0.31, 0.85, 50.88], [4.31, 3.59, 50.82], [7.73, 0.05, 50.24], [3.82, 4.46, 50.21], [7.14, 5.05, 49.64], [3.31, 5.33, 49.63], [6.4, 2.37, 48.75], [2.29, 2.12, 48.79], [5.87, 1.58, 48.07], [1.73, 2.94, 48.18], [5.39, 0.82, 47.32], [1.2, 3.75, 47.52], [6.75, 4.45, 47.04], [2.8, 0.1, 47.1], [4.16, 3.72, 46.82], [0.37, 0.79, 46.61], [3.81, 2.99, 45.97], [7.78, 1.58, 45.96], [3.48, 2.26, 45.13], [7.18, 2.37, 45.34], [2.08, 5.19, 44.69], [6.39, 5.08, 44.47], [1.74, 4.45, 43.86], [5.79, 0.05, 43.85], [1.41, 3.73, 42.99], [5.21, 0.84, 43.18], [2.78, 1.54, 42.7], [6.81, 3.0, 42.77], [0.18, 0.81, 42.49], [4.37, 3.7, 42.28], [7.82, 0.08, 41.63], [3.81, 4.49, 41.63], [7.49, 5.17, 40.79], [3.2, 5.28, 41.01], [6.08, 2.28, 40.36], [2.42, 2.17, 40.14], [5.75, 1.54, 39.53], [1.81, 2.96, 39.51], [5.42, 0.82, 38.66], [1.23, 3.75, 38.85], [6.78, 4.45, 38.37], [2.83, 0.1, 38.44], [4.31, 3.79, 38.0], [0.37, 0.73, 37.93], [3.77, 2.99, 37.36], [7.85, 1.57, 37.29], [3.19, 2.18, 36.75], [7.32, 2.41, 36.69], [2.52, 5.3, 35.79], [6.28, 5.03, 35.8], [1.9, 4.5, 35.21], [5.83, 0.1, 35.26], [1.31, 3.7, 34.59], [5.29, 0.97, 34.69], [2.78, 1.56, 34.21], [6.79, 3.03, 34.16], [0.35, 1.14, 33.29], [4.32, 3.45, 33.23], [7.81, 5.83, 32.99], [3.79, 4.42, 32.83], [7.26, 4.96, 32.45], [3.25, 5.37, 32.44], [2.36, 11.18, 52.97], [6.3, 10.73, 52.97], [1.82, 10.24, 52.56], [5.79, 5.88, 52.58], [1.29, 9.28, 52.12], [5.28, 6.87, 52.17], [2.82, 7.32, 51.33], [6.82, 8.8, 51.32], [0.31, 6.67, 50.88], [4.31, 9.41, 50.82], [7.73, 5.86, 50.24], [3.82, 10.27, 50.21], [7.14, 10.87, 49.64], [3.31, 11.15, 49.63], [6.4, 8.19, 48.75], [2.29, 7.94, 48.79], [5.87, 7.4, 48.07], [1.73, 8.76, 48.18], [5.39, 6.64, 47.32], [1.2, 9.56, 47.52], [6.75, 10.27, 47.04], [2.8, 5.91, 47.1], [4.16, 9.54, 46.82], [0.37, 6.61, 46.61], [3.81, 8.81, 45.97], [7.78, 7.4, 45.96], [3.48, 8.08, 45.13], [7.18, 8.19, 45.34], [2.08, 11.01, 44.69], [6.39, 10.9, 44.47], [1.74, 10.27, 43.86], [5.79, 5.87, 43.85], [1.41, 9.55, 42.99], [5.21, 6.65, 43.18], [2.78, 7.36, 42.7], [6.81, 8.82, 42.77], [0.18, 6.63, 42.49], [4.37, 9.52, 42.28], [7.82, 5.9, 41.63], [3.81, 10.31, 41.63], [7.49, 10.99, 40.79], [3.2, 11.1, 41.01], [6.08, 8.1, 40.36], [2.42, 7.99, 40.14], [5.75, 7.36, 39.53], [1.81, 8.78, 39.51], [5.42, 6.64, 38.66], [1.23, 9.56, 38.85], [6.78, 10.27, 38.37], [2.83, 5.91, 38.44], [4.32, 9.63, 37.94], [0.38, 6.51, 37.84], [3.78, 8.81, 37.31], [7.84, 7.36, 37.24], [3.21, 7.99, 36.71], [7.3, 8.22, 36.66], [2.35, 11.13, 35.83], [6.41, 10.87, 35.79], [1.82, 10.3, 35.21], [5.78, 5.89, 35.2], [1.31, 9.47, 34.56], [5.3, 6.75, 34.57], [2.83, 7.39, 34.12], [6.82, 8.83, 34.09], [0.37, 6.73, 33.53], [4.35, 9.42, 33.49], [7.75, 0.18, 32.93], [3.82, 10.36, 33.03], [7.15, 10.9, 32.58], [3.28, 11.28, 32.57]], "relaxed_positions_A": [[0.99, 2.22, 7.51], [2.99, 0.53, 8.38], [2.99, 5.28, 8.32], [1.0, 10.08, 9.5], [0.99, 4.04, 9.57], [2.99, 7.88, 10.49], [2.99, 1.49, 10.76], [0.99, 6.42, 11.59], [0.99, 11.21, 11.83], [2.99, 9.39, 12.66], [1.0, 3.57, 13.61], [2.99, 5.38, 14.39], [2.99, 0.63, 14.6], [1.0, 7.3, 15.49], [1.0, 2.0, 15.77], [2.99, 9.64, 16.49], [2.99, 4.33, 16.77], [1.0, 11.0, 17.66], [1.0, 6.26, 17.87], [2.99, 8.07, 18.65], [1.0, 2.25, 19.61], [2.99, 0.44, 20.39], [2.99, 5.18, 20.6], [1.0, 10.15, 21.49], [1.0, 3.82, 21.77], [2.99, 7.81, 22.49], [2.99, 1.49, 22.77], [1.0, 6.45, 23.66], [1.0, 11.2, 23.87], [2.99, 9.39, 24.65], [1.0, 3.56, 25.58], [3.01, 5.42, 26.4], [3.0, 0.62, 26.64], [1.0, 7.28, 27.47], [1.0, 2.09, 27.75], [3.01, 9.92, 28.55], [2.99, 4.3, 28.75], [1.02, 11.09, 29.84], [1.02, 6.3, 29.85], [2.98, 8.07, 30.63], [4.99, 2.22, 7.51], [6.98, 0.53, 8.38], [6.98, 5.28, 8.32], [4.99, 10.08, 9.5], [4.98, 4.04, 9.57], [6.98, 7.88, 10.49], [6.98, 1.49, 10.76], [4.99, 6.42, 11.59], [4.98, 11.21, 11.83], [6.99, 9.39, 12.66], [4.99, 3.57, 13.61], [6.99, 5.38, 14.39], [6.99, 0.63, 14.6], [4.99, 7.3, 15.49], [4.99, 2.0, 15.77], [6.99, 9.64, 16.49], [6.99, 4.33, 16.77], [4.99, 11.0, 17.66], [4.99, 6.26, 17.87], [6.99, 8.07, 18.65], [4.99, 2.25, 19.61], [6.99, 0.44, 20.39], [6.99, 5.18, 20.6], [4.99, 10.15, 21.49], [4.99, 3.82, 21.77], [6.99, 7.81, 22.49], [6.99, 1.49, 22.77], [4.99, 6.45, 23.66], [4.99, 11.2, 23.87], [6.99, 9.39, 24.65], [4.99, 3.56, 25.58], [6.99, 5.41, 26.4], [6.99, 0.62, 26.64], [4.99, 7.28, 27.48], [5.0, 2.07, 27.75], [7.0, 9.9, 28.57], [6.99, 4.29, 28.74], [5.01, 11.09, 29.84], [4.99, 6.34, 29.89], [6.98, 8.07, 30.65], [2.38, 5.35, 52.93], [6.32, 4.91, 52.93], [1.84, 4.42, 52.52], [5.81, 0.05, 52.54], [1.31, 3.45, 52.08], [5.3, 1.04, 52.13], [2.84, 1.49, 51.29], [6.84, 2.97, 51.28], [0.33, 0.84, 50.83], [4.33, 3.59, 50.78], [7.75, 0.04, 50.2], [3.84, 4.45, 50.17], [7.16, 5.05, 49.6], [3.33, 5.32, 49.59], [6.42, 2.36, 48.71], [2.32, 2.11, 48.75], [5.89, 1.58, 48.03], [1.75, 2.93, 48.13], [5.41, 0.82, 47.28], [1.22, 3.74, 47.48], [6.78, 4.44, 46.99], [2.82, 0.09, 47.06], [4.18, 3.71, 46.78], [0.39, 0.78, 46.57], [3.84, 2.98, 45.92], [7.8, 1.57, 45.92], [3.5, 2.26, 45.09], [7.2, 2.37, 45.3], [2.1, 5.19, 44.65], [6.41, 5.07, 44.43], [1.76, 4.44, 43.82], [5.81, 0.05, 43.81], [1.43, 3.73, 42.95], [5.23, 0.83, 43.14], [2.8, 1.53, 42.66], [6.83, 3.0, 42.73], [0.2, 0.8, 42.45], [4.4, 3.69, 42.24], [7.84, 0.08, 41.59], [3.83, 4.48, 41.59], [7.51, 5.16, 40.75], [3.22, 5.28, 40.96], [6.11, 2.28, 40.32], [2.44, 2.16, 40.1], [5.77, 1.53, 39.49], [1.83, 2.96, 39.47], [5.44, 0.82, 38.62], [1.25, 3.74, 38.81], [6.81, 4.44, 38.33], [2.85, 0.09, 38.4], [4.35, 3.79, 37.98], [0.4, 0.73, 37.91], [3.78, 2.99, 37.34], [7.88, 1.56, 37.27], [3.19, 2.18, 36.73], [7.34, 2.4, 36.66], [2.52, 5.3, 35.78], [6.26, 5.04, 35.8], [1.89, 4.5, 35.2], [5.83, 0.09, 35.26], [1.27, 3.7, 34.6], [5.24, 0.95, 34.72], [2.75, 1.55, 34.21], [6.76, 3.02, 34.17], [0.35, 1.15, 33.32], [4.32, 3.43, 33.26], [7.79, 5.82, 33.0], [3.78, 4.4, 32.85], [7.21, 4.95, 32.48], [3.23, 5.34, 32.45], [2.38, 11.17, 52.93], [6.32, 10.72, 52.93], [1.84, 10.23, 52.52], [5.81, 5.87, 52.54], [1.31, 9.27, 52.08], [5.3, 6.86, 52.13], [2.84, 7.31, 51.29], [6.84, 8.79, 51.28], [0.33, 6.66, 50.83], [4.33, 9.4, 50.78], [7.75, 5.86, 50.2], [3.84, 10.27, 50.17], [7.16, 10.86, 49.6], [3.33, 11.14, 49.59], [6.42, 8.18, 48.71], [2.32, 7.93, 48.75], [5.89, 7.4, 48.03], [1.75, 8.75, 48.13], [5.41, 6.63, 47.28], [1.22, 9.56, 47.48], [6.78, 10.26, 46.99], [2.82, 5.91, 47.06], [4.18, 9.53, 46.78], [0.39, 6.6, 46.57], [3.84, 8.8, 45.92], [7.8, 7.39, 45.92], [3.5, 8.07, 45.09], [7.2, 8.18, 45.3], [2.1, 11.0, 44.65], [6.41, 10.89, 44.43], [1.76, 10.26, 43.82], [5.81, 5.86, 43.81], [1.43, 9.54, 42.95], [5.23, 6.65, 43.14], [2.8, 7.35, 42.66], [6.83, 8.81, 42.73], [0.2, 6.62, 42.45], [4.4, 9.51, 42.24], [7.84, 5.89, 41.59], [3.83, 10.3, 41.59], [7.51, 10.98, 40.75], [3.22, 11.09, 40.96], [6.11, 8.09, 40.32], [2.44, 7.98, 40.1], [5.77, 7.35, 39.49], [1.83, 8.77, 39.47], [5.44, 6.63, 38.62], [1.25, 9.56, 38.81], [6.81, 10.26, 38.33], [2.85, 5.91, 38.4], [4.35, 9.63, 37.9], [0.42, 6.51, 37.8], [3.8, 8.81, 37.26], [7.87, 7.36, 37.19], [3.23, 7.99, 36.66], [7.31, 8.21, 36.61], [2.33, 11.12, 35.83], [6.43, 10.87, 35.77], [1.8, 10.29, 35.19], [5.76, 5.89, 35.18], [1.29, 9.47, 34.53], [5.28, 6.74, 34.54], [2.82, 7.39, 34.07], [6.81, 8.83, 34.05], [0.37, 6.72, 33.53], [4.35, 9.43, 33.51], [7.73, 0.19, 32.94], [3.82, 10.37, 33.04], [7.13, 10.92, 32.57], [3.27, 11.28, 32.57]], "largest_force_eV_per_A": 0.076}, "notes_on_the_results": {"warnings": ["In the joined cell, through much of the slab of SrN₆, some distances between neighbours have changed by about 0.3 Å beyond any strain, so it may no longer have the structure that is named."]}, "run_times": ["structure search with the learned potential PET-MAD and D3 (220 atoms): 886 s on 16 vCPUs (Intel Xeon).", "r²SCAN+rVV10 potentials and edges of a bulk crystal in our DFT code, 2 runs (14 to 20 atoms): 7 to 27 s each on 16 vCPUs (AMD EPYC).", "HSE06 band edges of a bulk crystal in our DFT code, 2 runs (14 to 20 atoms): 13 to 43 s each on 16 vCPUs (AMD EPYC).", "r²SCAN+rVV10 relaxation of a slab in our DFT code, 3 runs (80 to 220 atoms): 147 to 822 s each on 16 vCPUs (Intel Xeon).", "r²SCAN+rVV10 single point of a slab in our DFT code, 3 runs (80 to 220 atoms): 66 to 331 s each on 16 vCPUs (AMD EPYC, Intel Xeon)."]}